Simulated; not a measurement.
{"formula": "Mn2Pt9Al", "space_group": "P4/mmm", "property": "Bader charges", "method": {"name": "r²SCAN, with Bader's analysis of the density", "program": "our DFT code", "known_error": "In our tests on over 100 crystals, our DFT code's and VASP's mean charges of an element differed by 0.01 e in the median, and by about 0.3 e at most, in perchlorates, where our DFT code's match a calculation with all the electrons."}, "notes": ["Sites are numbered by element in the order of the structure's list, and are given only where an element's atoms differ by 0.05 e or more.", "A Bader charge is not an oxidation state: in a salt it's usually smaller, and in an alloy it also counts how the atoms share the space.", "Our own script averages the atoms' charges, and gives any maximum of the density on a bond between two like atoms of a non-metal or metalloid to those atoms.", "Electrons between the atoms, as in an electride, count as an atom's unless the density has a maximum there.", "The values leave out spin–orbit coupling.", "The remaining notes are on the crystal's structure and ground state.", "r²SCAN can give a metal moments that are too large, or that the real one lacks, and can choose the wrong order."], "structure": {"cell": {"a": 3.908, "c": 11.678}, "sites": [["Mn", "2g", 0, 0, 0.333], ["Pt", "1c", 0.5, 0.5, 0], ["Pt", "2e", 0, 0.5, 0.5], ["Pt", "2h", 0.5, 0.5, 0.3319], ["Pt", "4i", 0, 0.5, 0.1644], ["Al", "1a", 0, 0, 0]], "relaxed_in": "r²SCAN", "starting_structure": "a guess, made by putting other elements into a known structure and scaling its cell"}, "values": {"mean_charges_e": {"Mn": 1.12, "Pt": -0.49, "Al": 2.19}, "charges_of_unlike_sites_e": {"Pt1": -0.67, "Pt2": -0.38, "Pt3": -0.38, "Pt4": -0.56}, "mean_basin_volumes_Å3": {"Mn": 9.6, "Pt": 17.1, "Al": 5.1}}, "ground_state": {"method": "r²SCAN", "program": "our DFT code", "energy_above_hull_meV_per_atom": 8, "magnetic_order": "ferromagnetic"}, "run_times": {"this_property": ["Our DFT code, r²SCAN single point with Bader charges (12 atoms, 648 k-points, spin-polarised): 35 s on 16 vCPUs (AMD EPYC)."]}}